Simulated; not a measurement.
{"formula": "Sc3Ir4Al8", "space_group": "Fm-3m", "property": "Bader charges", "method": {"name": "r²SCAN, with Bader's analysis of the density", "program": "our DFT code", "known_error": "In our tests on over 100 crystals, our DFT code's and VASP's mean charges of an element differed by 0.01 e in the median, and by about 0.3 e at most, in perchlorates, where our DFT code's match a calculation with all the electrons."}, "notes": ["Sites are numbered by element in the order of the structure's list, and are given only where an element's atoms differ by 0.05 e or more.", "A Bader charge is not an oxidation state: in a salt it's usually smaller, and in an alloy it also counts how the atoms share the space.", "Our own script averages the atoms' charges, and gives any maximum of the density on a bond between two like atoms of a non-metal or metalloid to those atoms.", "Electrons between the atoms, as in an electride, count as an atom's unless the density has a maximum there.", "The values leave out spin–orbit coupling."], "values": {"mean_charges_e": {"Sc": 1.55, "Ir": -4.71, "Al": 1.77}, "charges_of_unlike_sites_e": {"Ir1": -2.32, "Ir2": -4.81, "Ir3": -5.09, "Al1": 1.7, "Al2": 1.85}, "mean_basin_volumes_Å3": {"Sc": 10.7, "Ir": 36.6, "Al": 7.1}}, "structure": {"cell": {"a": 12.344}, "sites": [["Sc", "24e", 0.211, 0, 0], ["Ir", "4a", 0, 0, 0], ["Ir", "4b", 0.5, 0.5, 0.5], ["Ir", "24d", 0, 0.25, 0.25], ["Al", "32f", 0.1641, 0.1641, 0.1641], ["Al", "32f", 0.3793, 0.3793, 0.3793]], "relaxed_in": "r²SCAN", "starting_structure": "a guess, made by putting other elements into another crystal's structure, and relaxing or resizing it with learned potentials"}, "ground_state": {"method": "r²SCAN", "program": "our DFT code", "energy_above_hull_meV_per_atom": 0, "magnetic_order": "none"}, "run_times": {"this_property": ["Our DFT code, r²SCAN single point with Bader charges (30 atoms, 6×6×6 k-mesh): 16 s on 16 vCPUs (AMD EPYC)."]}}